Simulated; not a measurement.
{"property": "ideal tensile strength", "host": "AuSn", "host_structure": "NiAs-type", "load": "tension along [1 0 -1 0]", "series": ["Ideal strengths of NiAs-type AuSn", "The ideal strength of NiAs-type crystals in tension along [1 0 -1 0]"], "definition": "The crystal is stretched along [1 0 -1 0], which is z, with its atoms and the other five stresses relaxed. The x axis is along [-1 2 -1 0]. The ideal strength is the first peak of the true stress against the engineering strain, along a path that keeps the cell's periodicity and the symmetry that the load leaves. It is an upper bound for a crystal with no defects, and real ones usually fail far below it.", "method": "r²SCAN, PBEsol and RPBE each relaxed the crystal and followed its own path, in VASP 6.6.1 (a patched build), in a cell of 4 atoms with 2,304 k-points and Methfessel–Paxton smearing of 0.2 eV. All values are from plane waves to 600 eV and the PAW datasets Au_sv_GW and Sn_d_GW. Stresses were corrected for the basis's Pulay stress. An optimiser of ours relaxed whatever the load's symmetry leaves free, until what was left should change the stress by about 1% or 0.02 GPa, though a point, even the peak, can be some 6% high where the crystal is about to give way. The highest point was then nudged, within that symmetry, and relaxed again more tightly. A fall of under 2% or 0.12 GPa isn't counted as a peak. The peak is the highest calculated point, so its strain can be off by half a step, and its stress can be about 2% low. The runs had no spin. r²SCAN's path was tested near its highest stress, and further back if it was unstable there. The test took the phonons by finite displacements (Phonopy), at the 8 wavevectors of a supercell of 32 atoms with 128 k-points, and long waves in every direction from the elastic constants under that stress. It misses instabilities at other wavevectors, and any that has healed by that strain. Wavevectors are in the conventional cell's reciprocal vectors. There is no spin–orbit coupling, zero-point motion or temperature.", "known_errors": "On the cases calculated so far, the main method missed its check against published measurements, most of them taken from abstracts or at second hand: the limit in tension should be at least the strength of the best whiskers, nanowires and sheets, and was 2.4 times that at the median of 31 axes. But it was over 10% below in 5, mostly fcc metals along [1 1 0], whose measurements are themselves doubtful. Over all, the order was right in 84% of the pairs whose measurements differ by over 30%. In a sample of cases, a finer k-mesh with less smearing moved most peaks by under 1%, but several metals' by up to 7%. Where a curve pauses, the mesh can also decide whether that pause counts as the first peak, and so change the value severalfold. Single points in a second code, our DFT code, on the same structures gave most peak stresses within 2%, and all over 1 GPa within 6%. A metal's first slope is less certain than its peak. ", "peak_stress_GPa": {"r2SCAN": 7.36, "PBEsol": 7.08, "RPBE": 5.2}, "agreement": "The methods span 2.16 GPa, or 33% of their mean size.", "strain_at_the_peak_percent": {"r2SCAN": 22.5, "PBEsol": 22.5, "RPBE": 22.5}, "how_the_path_ends": {"r2SCAN, PBEsol and RPBE": "The stress passes through a smooth peak."}, "earlier_instability": "In r²SCAN the path becomes unstable at about 13.7% strain and 5.97 GPa, which is 81% of its highest stress, by a soft phonon at q = (0.5, 0, 0). Beyond that the crystal would leave this path. It may fail there, or turn into a less symmetric form that carries more, which wasn't followed.", "peak_stress_over_modulus_under_this_load_r2SCAN": 0.14, "unstrained_crystal": {"space_group": "P6_3/mmc (194)", "conventional_cell_to_which_the_indices_refer": {"r2SCAN": {"a_ang": 4.357, "c_ang": 5.607, "gamma": 120.0}, "PBEsol": {"a_ang": 4.333, "c_ang": 5.552, "gamma": 120.0}, "RPBE": {"a_ang": 4.461, "c_ang": 5.725, "gamma": 120.0}}, "modulus_under_this_load_from_the_elastic_constants_r2SCAN_GPa": 53, "the_same_from_a_parabola_through_the_path's_first_three_points_r2SCAN_GPa": 57, "structure_r2SCAN": {"cell_ang": [[-2.179, 0.0, 3.773], [4.357, 0.0, 0.0], [0.0, 5.607, 0.0]], "atoms_ang": ["Au 0.000 0.000 0.000", "Au 0.000 2.803 0.000", "Sn 2.179 1.402 1.258", "Sn 0.000 4.205 2.516"]}}, "path_r2SCAN": {"columns": ["strain_percent", "stress_GPa", "energy_meV_per_atom", "volume_change_percent", "strain_along_x_percent", "strain_along_y_percent", "the_Au–Sn_bond_that_stretches_most_ang"], "rows": ["0.0 | -0.02 | 0.0 | 0.0 | 0.0 | 0.0 | 2.88", "1.0 | 0.5 | 0.4 | 0.2 | -0.6 | -0.1 | 2.886", "2.5 | 1.12 | 2.1 | 0.5 | -1.6 | -0.3 | 2.893", "5.0 | 2.17 | 7.8 | 0.9 | -3.3 | -0.6 | 2.908", "7.5 | 3.4 | 17.4 | 1.3 | -4.8 | -0.9 | 2.927", "10.0 | 4.5 | 30.7 | 1.8 | -6.4 | -1.1 | 2.949", "12.5 | 5.56 | 47.3 | 2.2 | -8.0 | -1.2 | 2.976", "15.0 | 6.43 | 66.8 | 2.5 | -9.8 | -1.2 | 3.005", "17.5 | 7.13 | 88.2 | 2.8 | -11.5 | -1.1 | 3.04", "18.8 | 7.36 | 99.6 | 2.9 | -12.3 | -1.1 | 3.06", "20.0 | 7.31 | 111.0 | 3.2 | -12.9 | -1.3 | 3.086", "21.5 | 7.32 | 124.7 | 3.5 | -13.6 | -1.5 | 3.118", "22.5 | 7.36 | 133.3 | 3.6 | -14.1 | -1.6 | 3.136", "23.8 | 7.22 | 144.4 | 3.8 | -14.7 | -1.7 | 3.167", "25.0 | 6.71 | 154.9 | 3.7 | -15.5 | -1.8 | 3.197"]}, "tests_of_stability_r2SCAN": {"columns": ["strain_percent", "lowest_phonon", "stiffness_of_the_softest_long_wave_GPa"], "rows": ["10.0 | 0.74 THz at q = (0, 0, 0.5) | 9.9", "12.5 | 0.43 THz at q = (0.5, 0, 0) | 8.9", "15.0 | 0.45i THz at q = (0.5, 0, 0) | 6.2", "17.5 | 0.75i THz at q = (0.5, 0, 0) | 1.0"]}, "path_PBEsol_strain_percent_and_stress_GPa": "0.0 0.01; 1.0 0.51; 2.5 1.12; 5.0 2.08; 7.5 3.21; 10.0 4.23; 12.5 5.17; 15.0 5.75; 17.5 6.64; 18.8 6.85; 19.4 6.85; 20.0 6.86; 21.7 7.06; 22.5 7.08; 23.1 6.96; 23.8 6.74; 25.0 6.26", "path_RPBE_strain_percent_and_stress_GPa": "0.0 0.01; 1.0 0.38; 2.5 0.86; 5.0 1.63; 7.5 2.47; 10.0 3.14; 12.5 3.77; 15.0 4.31; 17.5 4.73; 18.1 4.73; 18.8 4.75; 20.0 4.92; 21.2 5.15; 22.5 5.2; 23.8 5.0; 25.0 4.61", "at_the_highest_stress_r2SCAN": {"space_group": "Cmcm (63)", "stresses_xx_yy_zz_yz_xz_xy_GPa_tension_positive": [-0.01, -0.02, 7.36, 0.0, 0.0, 0.0], "bonds_in_the_cell_with_their_lengths_unstrained_and_here_ang": ["4 Au–Sn: 2.88 to 3.14", "8 Au–Sn: 2.88 to 2.94", "2 Au–Au: 2.80 to 2.76"], "structure": {"cell_ang": [[-1.871, 0.0, 4.622], [3.742, 0.0, 0.0], [0.0, 5.518, 0.0]], "atoms_ang": ["Au 0.000 0.000 0.000", "Au 0.000 2.759 0.000", "Sn 1.871 1.379 1.805", "Sn 0.000 4.138 2.817"]}}, "run_times": ["r²SCAN relaxation of the crystal, in VASP (4 atoms): 704 s on 16 vCPUs (AMD EPYC).", "r²SCAN relaxations along the path, in VASP, 5 runs (4 atoms): 962 to 1,471 s each on 16 vCPUs (AMD EPYC, Intel Xeon).", "r²SCAN phonons and stiffness of the unstrained crystal, in VASP (32 atoms): 10,975 s on 32 vCPUs (Intel Xeon).", "r²SCAN phonons and stiffness of the strained crystal, in VASP, 4 runs (32 atoms): 11,837 to 33,672 s each on 32 vCPUs (AMD EPYC, Intel Xeon).", "PBEsol relaxation of the crystal, in VASP (4 atoms): 75 s on 16 vCPUs (AMD EPYC).", "PBEsol relaxations along the path, in VASP, 3 runs (4 atoms): 864 to 1,386 s each on 16 vCPUs (AMD EPYC, Intel Xeon).", "RPBE relaxation of the crystal, in VASP (4 atoms): 90 s on 16 vCPUs (AMD EPYC).", "RPBE relaxations along the path, in VASP, 3 runs (4 atoms): 539 to 1,531 s each on 16 vCPUs (AMD EPYC)."]}